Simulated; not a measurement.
{"material": "amorphous Ge₃₆Sb₆Te₅₈", "family": "chalcogenide glasses", "design": {"Ge": 36, "As": 0, "Sb": 6, "Si": 0, "Ga": 0, "chalcogens": {"Te": 100}}, "nominal_atomic_percent": {"Ge": 36, "Sb": 6, "Te": 58.0}, "method": "One small cell of this glass, which a learned potential quenched from the melt. r²SCAN-D3 in the DFT code relaxed the atoms without spin, in a cell whose volume the potential had set, and HSE06 was run on the result. A gap lies between a cell's highest filled and lowest empty levels at Γ. The gap without tail states leaves about four orbitals per hundred atoms out of each band. The formation energy is from the elements' crystals, with no correction. The quench is many orders of magnitude faster than any real melt's, and the glass has no hydrogen or pores, so a deposited film may be denser or lighter. This composition may crystallise or unmix when it is really melted. In tests r²SCAN-D3 lowered the potential's resting cells by 20 to 75 meV/atom, so the potential's structures are approximate.", "check_against_measurements": "None of these values has been checked against measurements.", "atoms_in_the_cell": {"Ge": 29, "Sb": 6, "Te": 47}, "shows_crystalline_order": false, "formation_energy_ev_per_atom": 0.032, "r2scan_gap_ev": 0.125, "r2scan_gap_without_tail_states_ev": 0.946, "hse06_gap_ev": 0.235, "hse06_gap_without_tail_states_ev": 1.213, "relaxation": {"converged": true, "steps": 11, "energy_change_ev": -2.091, "largest_force_left_ev_per_angstrom": 0.046}, "structure_from_the_learned_potential": {"cubic_cell_side_angstrom": 13.808, "positions_angstrom": {"Ge": [[0.875, 7.644, 12.002], [4.903, 1.568, 10.39], [10.533, 2.69, 9.506], [1.328, 10.03, 3.897], [3.49, 10.011, 13.404], [10.307, 6.19, 6.823], [8.054, 5.664, 13.424], [3.025, 0.403, 13.188], [4.121, 1.864, 6.439], [4.146, 10.224, 6.316], [4.23, 9.746, 10.927], [7.606, 1.944, 2.458], [7.531, 3.364, 7.406], [9.595, 11.837, 12.004], [7.516, 8.504, 5.563], [10.466, 13.465, 10.36], [6.224, 12.579, 0.526], [10.995, 0.179, 6.345], [13.339, 2.235, 3.51], [1.315, 3.856, 0.533], [2.229, 4.185, 10.635], [12.218, 5.674, 8.535], [1.145, 3.816, 4.784], [1.426, 8.735, 8.121], [9.598, 6.164, 3.012], [0.237, 10.256, 11.636], [0.724, 4.441, 8.505], [4.498, 6.295, 13.115], [6.385, 4.042, 3.255]], "Sb": [[7.894, 6.264, 9.156], [11.438, 9.354, 4.373], [9.296, 8.475, 10.669], [11.03, 3.172, 0.48], [4.476, 5.887, 6.099], [7.326, 12.995, 7.692]], "Te": [[10.521, 5.097, 10.562], [1.539, 6.093, 6.574], [2.135, 1.343, 10.733], [2.389, 7.775, 0.572], [4.815, 3.887, 8.234], [10.778, 2.946, 3.274], [2.145, 11.001, 9.724], [6.849, 1.318, 5.721], [8.954, 8.845, 2.956], [3.108, 7.209, 10.537], [5.417, 10.28, 1.382], [5.201, 12.919, 11.951], [5.661, 7.916, 7.892], [10.802, 6.028, 0.505], [13.368, 9.107, 2.218], [11.273, 12.179, 8.25], [11.318, 9.992, 12.655], [6.457, 4.978, 11.214], [8.309, 1.259, 9.927], [3.794, 3.414, 4.07], [3.115, 12.802, 5.604], [11.86, 6.462, 4.652], [9.408, 12.99, 4.468], [10.744, 2.806, 6.877], [1.456, 11.743, 13.626], [0.072, 4.844, 12.216], [7.733, 8.366, 12.968], [1.078, 2.192, 7.17], [6.54, 11.102, 5.399], [6.33, 6.171, 1.674], [0.111, 10.302, 6.218], [0.387, 1.479, 1.106], [3.789, 3.709, 13.52], [8.832, 12.686, 0.536], [3.499, 8.595, 4.221], [4.632, 13.433, 8.47], [7.626, 5.234, 5.314], [12.327, 1.377, 10.901], [2.254, 12.329, 2.992], [9.719, 8.828, 7.119], [5.279, 0.604, 2.086], [8.265, 2.672, 13.727], [12.931, 8.077, 9.4], [7.758, 10.853, 10.329], [11.631, 12.534, 2.89], [0.764, 5.448, 2.498], [13.296, 13.753, 4.938]]}}, "structure_relaxed_by_dft": {"cubic_cell_side_angstrom": 13.808, "positions_angstrom": {"Ge": [[0.771, 7.502, 12.506], [4.924, 1.436, 10.45], [10.54, 2.775, 9.395], [1.426, 9.935, 3.94], [3.67, 9.996, 13.373], [10.57, 6.031, 6.8], [7.937, 5.819, 13.564], [3.154, 0.31, 13.252], [4.013, 1.736, 6.419], [4.198, 10.346, 6.501], [3.989, 9.717, 10.777], [7.691, 2.039, 2.602], [7.48, 3.287, 7.478], [9.715, 11.816, 11.804], [7.513, 8.473, 5.45], [10.363, 13.412, 10.053], [6.463, 12.743, 0.502], [10.877, 0.433, 6.163], [13.454, 2.381, 3.384], [1.378, 3.681, 0.398], [2.302, 3.967, 10.714], [12.496, 5.881, 8.41], [1.19, 4.194, 4.508], [1.49, 8.778, 8.121], [9.534, 6.08, 2.996], [0.395, 10.077, 11.953], [0.774, 4.417, 8.441], [4.519, 6.432, 13.033], [6.311, 4.12, 3.286]], "Sb": [[7.647, 6.402, 9.078], [11.571, 9.355, 4.375], [9.206, 8.331, 10.573], [10.926, 3.146, 0.351], [4.455, 5.943, 6.277], [7.223, 12.9, 7.7]], "Te": [[10.736, 5.182, 10.36], [1.512, 6.221, 6.588], [2.167, 1.155, 10.768], [2.656, 7.861, 0.791], [4.69, 3.798, 8.203], [10.843, 2.876, 3.138], [1.732, 11.122, 9.933], [6.85, 1.296, 5.788], [8.988, 8.812, 3.049], [2.815, 7.211, 10.771], [5.49, 10.498, 1.378], [5.309, 12.888, 11.955], [5.432, 7.926, 8.166], [10.588, 6.009, 0.363], [13.503, 8.981, 2.261], [10.545, 12.109, 7.737], [11.595, 10.239, 12.655], [6.709, 4.912, 11.262], [8.357, 1.387, 10.008], [3.767, 3.316, 3.993], [2.89, 12.703, 5.763], [11.848, 6.347, 4.489], [9.463, 13.178, 4.154], [10.46, 3.071, 6.74], [1.671, 11.709, 13.799], [13.795, 4.35, 12.096], [7.911, 8.447, 13.057], [0.905, 2.02, 7.196], [6.577, 11.134, 5.494], [6.28, 6.34, 1.855], [0.162, 10.353, 6.202], [0.47, 1.322, 1.077], [3.9, 3.768, 13.509], [9.092, 12.755, 0.371], [3.691, 8.68, 4.422], [4.498, 13.359, 8.553], [7.406, 5.221, 5.462], [12.314, 1.237, 10.547], [2.07, 12.341, 3.11], [9.688, 8.585, 7.116], [5.423, 0.66, 2.127], [8.094, 2.798, 0.067], [13.005, 8.236, 9.435], [7.718, 10.764, 10.356], [11.818, 12.174, 3.119], [0.642, 5.417, 2.138], [13.359, 0.265, 5.096]]}}, "run_times": ["a learned potential's quench at 0.5 K/ps in LAMMPS, 4 melts to a run, 4 runs (400 atoms): 7,089 to 7,245 s each on 4 vCPUs (Intel Xeon).", "a learned potential's quench of 6 small cells in LAMMPS (79 atoms): 246 s on 4 vCPUs (Intel Xeon).", "r²SCAN-D3 relaxation, 6 runs (79 to 82 atoms): 192 to 476 s each on 16 vCPUs (AMD EPYC, Intel Xeon).", "r²SCAN-D3 single point, 6 runs (79 to 82 atoms): 9 to 22 s each on 16 vCPUs (AMD EPYC, Intel Xeon).", "HSE06 single point, 6 runs (79 to 82 atoms): 30 to 93 s each on 16 vCPUs (AMD EPYC, Intel Xeon)."]}